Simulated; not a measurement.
{"title": "Electromigration barriers: the Zr antisite with a vacancy in Zr4Al3", "crystal": {"formula": "Zr4Al3", "structure": "space group P6/mmm", "space group": "P6/mmm (191)", "r²SCAN conventional cell's edges in Å, and its angles": [5.443, 5.443, 5.382, 90.0, 90.0, 120.0]}, "method": "Plane-wave PAW DFT in our DFT code, in a periodic cell of 189 sites, at the perfect crystal's lattice at 0 K, with no spin–orbit coupling or zero-point energy. The learned potential PET-MAD proposed the starting structures, and gives none of the values. Structures and vibrations are r²SCAN's, without spin, with 0.25 eV of Gaussian smearing and k-points about 0.22 Å⁻¹ apart. Energies are single points on an interpolated mesh that is three times as fine, extrapolated from 0.15 eV of smearing to none, each with a search for lower electronic and magnetic states at 0.38 Å⁻¹. PBEsol and RPBE take those structures, scaled to their own volumes of the crystal. The smooth cutoff's middle is 360 eV in r²SCAN and 360 eV in the others. Each energy is corrected to zero pressure, by r²SCAN's stress and bulk modulus. In our usual cell, of 112 sites, one of the defect's hops couldn't be followed, so the whole search was repeated in this wider one. The runs below include every cell's, and our tests of size began from the usual cells. The chemical potentials, and the isolated defects of its binding energy, come from a bulk cell of 112 sites. The vibrations of the saddle of hop 4 and the saddle of hop 5 were run separately, in 73 minutes on an H100, and aren't among its listed runs.", "lab_check": "This method missed its lab check. The main method differed from the measured values of 12 energies of vacancies' formation and migration by 12% on average; 5 elements' activation energies of self-diffusion by 3% on average; 5 elements' diffusion coefficients at high temperatures by a factor of 6.9 on average (all too low); 7 tracers' activation energies in compounds by 27% on average (5 too high); and 4 tracers' diffusion coefficients in compounds by a factor of 110 on average (all too low). Those are in Al, Co, Cu, Mo, MoSi2, Ni2Si, Ni3Al, NiAl, TiAl and W, and we found no firm value for Ru, Rh or Ir. Only the compounds' tracers were outside our limits. Compounds were taken as exactly stoichiometric, though a slight excess of one element can move their energies by more than these misses.", "our_tests": "In r²SCAN, in five or six crystals of high symmetry, cells of over twice the size moved 24 single defects' formation energies by 2% on average (0.13 eV at most), and 10 vacancies' barriers by 2% (0.08 eV). One of those cells' 9 searches for an interstitial missed its lowest form, by 0.2 eV. Denser k-points moved such energies by under 1% on average, and prefactors by up to threefold. A second search, on another potential, repeated 20 of 20 defects' barriers, and VASP's single points differed on 13 by under 1% on average (0.04 eV at most). A search can still miss a lower form or route. ", "about": "As this defect travels it carries 2 Al atoms the other way and 1 Zr atom with it. A migration barrier is the highest saddle of the lowest route found on which the defect advances without end, over the lowest form that has the same atoms, which needn't lie on that route. How much it carries depends on its number too, so the activation energy adds its formation energy, with atoms taken from or given to the bulk. That is an effective energy at 300 °C, with the chemical potentials that the bulk's single defects set at the exact composition. Rates are from classical harmonic transition-state theory, with the forms in equilibrium with each other, and are poor for barriers under about 0.15 eV. All methods use r²SCAN's vibrations of all the free atoms, in which any mode under 1.0 THz counts as that, but for a saddle's unstable one. Diffusion is that of a walk on the listed hops. A hop with no prefactor of its own takes that of r²SCAN's limiting one, and a form with no vibrations of its own takes the entropy of r²SCAN's lowest. The walk's count of parallel paths can be threefold off. The temperatures stand for a working chip, an accelerated test and the hottest step in making its wiring, at zero pressure. The current's force isn't calculated here. Lengths are in Å, volumes in Å³, charges in e and moments in μB. Directions have three indices. Bader charges are rough, and are left out where the program found their basins unstable.", "search": {"about": "The potential tried hops of near atoms of either element into an empty site, and of two in a chain where one alone fell back. The defect had to stay within about 5 Å across, with at most three further misplaced atoms or empty sites. It sought no saddle over 7 eV. r²SCAN screened the likely hops by single points, and refined the lowest routes by climbing-image elastic bands.", "on the potential": {"forms": 236, "elastic bands": 439}, "in r²SCAN": {"single points": 20, "relaxations": 7, "elastic bands": 9}}, "effective formation energy of its lowest form, eV": {"r²SCAN": 2.77, "PBEsol": 2.55, "RPBE": 2.55, "spread": "0.22 eV, or 8% of their mean size"}, "binding energy of form 1 against its parts far apart (Al vacancy and Zr on Al's site), in eV, positive if bound": {"r²SCAN": 0.93, "PBEsol": 0.91, "RPBE": 0.78}, "supercell": [[0.0, 0.0, -16.1459], [8.1645, -14.1413, 0.0], [-8.1645, -14.1413, 0.0]], "perfect crystal, in r²SCAN": {"Al": {"mean Bader charge": -0.84, "mean Bader volume": 20.6}, "Zr": {"mean Bader charge": 0.63, "mean Bader volume": 19.08}}, "forms, with energies over each method's lowest": [{"form": 1, "energy, eV": {"r²SCAN": 0.0, "PBEsol": 0.0, "RPBE": 0.0}, "in r²SCAN": {"parts": [{"part": "Al vacancy", "neighbours": {"Zr": "1 at 1.77, 2 at 3.05, 2 at 3.10, 4 at 3.21", "Al": "1 at 2.62, 1 at 2.67, 1 at 2.84"}, "neighbours in the perfect cell": {"Al": "4 at 2.72", "Zr": "4 at 3.06, 4 at 3.12"}}, {"part": "Zr on Al's site", "neighbours": {"Al": "1 at 2.69, 1 at 3.12", "Zr": "2 at 2.81, 2 at 2.97"}}], "the parts' distances from each other, from an antisite's lattice site": [2.72], "other atoms far off any site, with that distance": [["Zr", 0.97]], "structure": {"elements, in order": "Al79Zr109", "positions": [[2.6107, -18.8016, -10.7639], [-1.3649, -16.4999, -5.3634], [2.721, -18.8581, -5.3793], [1.3608, -16.4988, -5.369], [-1.3649, -16.4999, -0.0186], [2.721, -18.8581, -0.0026], [1.3608, -16.4988, -0.013], [-4.072, -11.7881, -10.7639], [0.0225, -13.9944, -10.764], [-1.3579, -11.7412, -10.7639], [-4.0831, -11.7844, -5.382], [-0.0002, -14.132, -5.3585], [-1.3629, -11.7776, -5.3771], [-4.0831, -11.7844, 0.0001], [-0.0003, -14.132, -0.0235], [-1.3629, -11.7776, -0.0048], [1.3634, -21.2483, -10.7639], [-2.7279, -9.4065, -10.7639], [-4.1008, -7.0493, -10.7639], [1.362, -21.2224, -5.3741], [-2.7225, -9.4232, -5.3802], [-4.083, -7.0707, -5.3819], [1.362, -21.2224, -0.0079], [-2.7225, -9.4232, -0.0018], [-4.083, -7.0707, 0.0], [1.3638, -11.7361, -10.7639], [5.4406, -14.1486, -10.7639], [4.0756, -11.7944, -10.7639], [1.3619, -11.7785, -5.3781], [5.441, -14.1455, -5.3867], [4.0821, -11.7863, -5.3832], [1.3619, -11.7785, -0.0039], [5.4411, -14.1455, 0.0048], [4.0821, -11.7864, 0.0013], [-1.368, -7.0529, -10.7639], [2.7274, -9.4097, -10.7639], [1.3642, -7.0549, -10.7639], [-1.362, -7.0648, -5.3842], [2.7216, -9.4251, -5.3805], [1.3605, -7.0661, -5.384], [-1.362, -7.0649, 0.0023], [2.7216, -9.4251, -0.0015], [1.3604, -7.0661, 0.002], [4.026, -16.4912, -10.7639], [-0.0027, -4.7028, -10.7639], [-1.3799, -2.3582, -10.7639], [4.0777, -16.4997, -5.3876], [-0.0011, -4.711, -5.3862], [-1.3641, -2.3588, -5.3904], [4.0777, -16.4997, 0.0056], [-0.0011, -4.711, 0.0042], [-1.3641, -2.3588, 0.0084], [4.0983, -7.0555, -10.7639], [0.0015, -23.5937, -10.7639], [-1.3691, -21.2541, -10.7639], [4.0811, -7.0731, -5.38], [-0.0007, -23.5805, -5.3774], [-1.3633, -21.2236, -5.3732], [4.081, -7.0732, -0.002], [-0.0007, -23.5805, -0.0046], [-1.3633, -21.2236, -0.0087], [1.3932, -2.3606, -10.7639], [-2.6384, -18.8273, -10.7639], [-3.9512, -16.4986, -10.7639], [1.3623, -2.3587, -5.388], [-2.7246, -18.8603, -5.3776], [-4.0813, -16.5004, -5.3855], [1.3623, -2.3587, 0.006], [-2.7246, -18.8604, -0.0044], [-4.0813, -16.5004, 0.0035], [6.8045, -11.8011, -10.7639], [-5.4145, -14.1547, -10.7639], [-6.7954, -11.8002, -10.7639], [6.8027, -11.7923, -5.3829], [-5.4428, -14.1447, -5.3854], [-6.803, -11.7913, -5.3828], [6.8027, -11.7923, 0.0009], [-5.4428, -14.1447, 0.0035], [-6.803, -11.7913, 0.0009], [-0.0028, -19.0098, -9.28], [-0.0011, -18.8733, -6.7216], [-0.0115, -15.6435, -7.9929], [2.6874, -17.2909, -8.0732], [-0.0006, -18.8604, -3.9659], [-0.0006, -18.8604, -1.4161], [-0.0009, -15.7098, -2.691], [2.7243, -17.2833, -2.691], [-0.0011, -18.8733, -14.8063], [-0.0027, -19.0097, -12.2479], [-0.0116, -15.6435, -13.5349], [2.6874, -17.2909, -13.4547], [-2.6861, -14.1345, -9.3695], [-2.7201, -14.14, -6.7851], [-2.7218, -10.9894, -8.0701], [-0.0005, -12.5298, -8.0506], [-2.7265, -14.1412, -3.9807], [-2.7265, -14.1412, -1.4013], [-2.7219, -10.9966, -2.691], [0.0005, -12.5661, -2.691], [-2.7201, -14.14, -14.7427], [-2.686, -14.1345, -12.1583], [-2.7218, -10.9893, -13.4577], [-0.0005, -12.5298, -13.4772], [-5.4402, -9.4402, -9.3625], [-5.4427, -9.433, -6.784], [2.7129, -20.4246, -8.071], [-2.7239, -7.8504, -8.0736], [-5.4446, -9.4301, -3.9802], [-5.4446, -9.4301, -1.4018], [2.7257, -20.43, -2.691], [-2.7205, -7.8545, -2.691], [-5.4427, -9.433, -14.7439], [-5.4402, -9.4402, -12.1653], [2.7129, -20.4246, -13.4568], [-2.7239, -7.8504, -13.4542], [2.7009, -14.1361, -9.3754], [2.7157, -14.1396, -6.7923], [2.7218, -10.9957, -8.0709], [5.4344, -12.5783, -8.0768], [2.7244, -14.1419, -3.9814], [2.7244, -14.1419, -1.4006], [2.7202, -10.9991, -2.691], [5.4407, -12.5759, -2.691], [2.7157, -14.1396, -14.7356], [2.7009, -14.1361, -12.1524], [2.7218, -10.9957, -13.457], [5.4344, -12.5783, -13.4511], [-0.0016, -9.3984, -9.3602], [-0.0013, -9.4188, -6.7798], [0.0003, -6.2772, -8.0775], [2.7242, -7.8519, -8.0741], [-0.0003, -9.4224, -3.9783], [-0.0003, -9.4224, -1.4036], [-0.0017, -6.2817, -2.691], [2.719, -7.8554, -2.691], [-0.0013, -9.4188, -14.7481], [-0.0016, -9.3984, -12.1677], [0.0003, -6.2772, -13.4503], [2.7242, -7.8519, -13.4538], [-2.7532, -4.6989, -9.37], [-2.735, -4.7085, -6.7921], [5.4204, -15.7154, -8.0841], [0.004, -3.1408, -8.0792], [-2.722, -4.7136, -3.9813], [-2.7221, -4.7136, -1.4006], [5.4413, -15.7155, -2.691], [-0.0003, -3.1425, -2.691], [-2.735, -4.7085, -14.7357], [-2.7532, -4.6989, -12.1579], [5.4204, -15.7154, -13.4437], [0.004, -3.1408, -13.4487], [5.4388, -9.4456, -9.3627], [5.4422, -9.4344, -6.7824], [-2.722, -20.4384, -8.0646], [0.0007, -22.0219, -8.0645], [5.4431, -9.4318, -3.9799], [5.4431, -9.4319, -1.4021], [-2.728, -20.432, -2.691], [-0.0004, -22.0109, -2.691], [5.4422, -9.4344, -14.7454], [5.4388, -9.4456, -12.1651], [-2.722, -20.4384, -13.4632], [0.0007, -22.0218, -13.4633], [2.7422, -4.7045, -9.3685], [2.7319, -4.7106, -6.7905], [-5.423, -15.7162, -8.0824], [-2.6851, -17.2882, -8.0759], [2.7196, -4.7142, -3.9812], [2.7196, -4.7143, -1.4008], [-5.4453, -15.7152, -2.691], [-2.7266, -17.2853, -2.691], [2.7319, -4.7106, -14.7373], [2.7422, -4.7045, -12.1593], [-5.423, -15.7161, -13.4454], [-2.6851, -17.2882, -13.452], [0.0101, -0.0097, -9.3659], [0.0015, -0.0057, -6.7881], [0.0016, -25.1558, -8.0714], [-5.4321, -12.5779, -8.0772], [-0.0006, -0.0049, -3.9818], [-0.0006, -0.0049, -1.4002], [-0.0005, -25.1488, -2.691], [-5.4409, -12.5739, -2.691], [0.0015, -0.0057, -14.7397], [0.0101, -0.0097, -12.1619], [0.0016, -25.1558, -13.4564], [-5.4321, -12.5779, -13.4506], [-0.4002, -16.6512, -10.7637]]}}}, {"form": 2, "energy, eV": {"r²SCAN": 0.87, "PBEsol": 0.86, "RPBE": 0.73}, "in r²SCAN": {"parts": ["Al vacancy", "Zr on Al's site"], "the parts' distances from each other, from an antisite's lattice site": [6.03]}}, {"form": 3, "energy, eV": {"r²SCAN": 0.91, "PBEsol": 0.92, "RPBE": 0.76}, "in r²SCAN": {"parts": ["Al vacancy", "Zr on Al's site"], "the parts' distances from each other, from an antisite's lattice site": [5.44]}}, {"form": 4, "energy, eV": {"r²SCAN": 0.91, "PBEsol": 0.9, "RPBE": 0.77}, "in r²SCAN": {"parts": ["Al vacancy", "Zr on Al's site"], "the parts' distances from each other, from an antisite's lattice site": [5.38]}}, {"form": 5, "energy, eV": {"r²SCAN": 0.92, "PBEsol": 0.9, "RPBE": 0.77}, "in r²SCAN": {"parts": ["Al vacancy", "Zr on Al's site"], "the parts' distances from each other, from an antisite's lattice site": [4.71]}}, {"form": 6, "energy, eV": {"r²SCAN": 1.33, "PBEsol": 1.25, "RPBE": 1.24}, "in r²SCAN": {"parts": [{"part": "Zr vacancy", "site's multiplicity and symmetry": "2, 6mm"}, "Zr on Al's site", "Zr on Al's site"], "the parts' distances from each other, from an antisite's lattice site": [3.06, 3.06, 5.44], "other atoms far off any site, with that distance": [["Zr", 0.99], ["Zr", 0.99]]}}, {"form": 7, "energy, eV": {"r²SCAN": 2.16, "PBEsol": 2.11, "RPBE": 2.04}, "in r²SCAN": {"parts": [{"part": "Zr vacancy", "site's multiplicity and symmetry": "2, -6m2"}, {"part": "Zr on Al's site", "moment": 0.48}, {"part": "Zr on Al's site", "moment": 0.48}], "the parts' distances from each other, from an antisite's lattice site": [3.12, 3.12, 6.03], "other atoms far off any site, with that distance": [["Zr", 1.09], ["Zr", 1.09]]}}], "hops, with energies likewise": [{"hop": 1, "from form": 1, "to form": 1, "moves": ["Zr goes 0.8 Å along about ⟨100⟩"], "saddle, eV": {"r²SCAN": 0.0, "PBEsol": 0.0, "RPBE": 0.0}}, {"hop": 2, "from form": 1, "to form": 5, "moves": ["Al goes 2.55 Å along about ⟨010⟩, from Al's site to Al's site"], "saddle, eV": {"r²SCAN": 1.39, "PBEsol": 1.32, "RPBE": 1.21}}, {"hop": 3, "from form": 3, "to form": 6, "moves": ["Zr goes 2.09 Å along about ⟨02-1⟩, from Zr's site to off the sites"], "saddle, eV": {"r²SCAN": 1.55, "PBEsol": 1.46, "RPBE": 1.43}}, {"hop": 4, "from form": 5, "to form": 3, "moves": ["Al goes 2.66 Å along about ⟨110⟩, from Al's site to Al's site"], "saddle, eV": {"r²SCAN": 2.14, "PBEsol": 2.0, "RPBE": 1.83}, "r²SCAN Vineyard prefactor from form 1, THz": 22.0}, {"hop": 5, "from form": 2, "to form": 4, "moves": ["Al goes 2.62 Å along about ⟨100⟩, from Al's site to Al's site"], "saddle, eV": {"r²SCAN": 2.12, "PBEsol": 1.94, "RPBE": 1.8}, "r²SCAN Vineyard prefactor from form 1, THz": 29.0}, {"hop": 6, "from form": 1, "to form": 1, "moves": ["Al goes 2.95 Å along about ⟨010⟩, from Al's site to Al's site", "Zr goes 1.23 Å along about ⟨010⟩"], "saddle, eV": {"r²SCAN": 2.2, "PBEsol": 2.02, "RPBE": 1.88}, "r²SCAN Vineyard prefactor from form 1, THz": 21.0}, {"hop": 7, "from form": 2, "to form": 7, "moves": ["Zr goes 2.05 Å along about ⟨1-12⟩, from Zr's site to off the sites", "Zr goes 1.09 Å, from Al's site to off the sites"], "saddle, eV": {"r²SCAN": 2.16, "PBEsol": 2.12, "RPBE": 2.05}, "r²SCAN Vineyard prefactor from form 1, THz": 15.0}, {"hop": 8, "from form": 1, "to form": 2, "moves": ["Al goes 5.39 Å along about ⟨001⟩, from Al's site to Al's site"], "saddle, eV": {"r²SCAN": 5.99, "PBEsol": 5.74, "RPBE": 5.45}, "r²SCAN Vineyard prefactor from form 1, THz": 50.0}, {"hop": 9, "from form": 4, "to form": 4, "moves": ["Zr goes 5.31 Å along about ⟨001⟩, from Al's site to Al's site"], "saddle, eV": {"r²SCAN": 6.02, "PBEsol": 5.67, "RPBE": 5.68}}], "directions": {"in the basal plane": {"the hops in one period of r²SCAN's route, each in some orientation and sense": [7, 7, 5, 5, 7, 7, 5, 5], "limiting hop": {"r²SCAN": 7, "PBEsol": 6, "RPBE": 6}, "migration barrier, eV": {"r²SCAN": 2.16, "PBEsol": 2.02, "RPBE": 1.88, "spread": "0.28 eV, or 14% of their mean size"}, "form 1 isn't on this route, whose barrier from its own lowest form is, in eV": {"r²SCAN": 1.29, "PBEsol": 1.26, "RPBE": 1.32}, "activation energy, with its formation, eV": {"r²SCAN": 4.93, "PBEsol": 4.57, "RPBE": 4.44, "spread": "0.50 eV, or 11% of their mean size"}, "r²SCAN migration volume": 7.7, "rates": {"r²SCAN unstable mode, i THz": 0.8, "r²SCAN Vineyard prefactor from form 1, in the fixed cell, THz": 15.0, "prefactor with thermal expansion, as used, THz": 73.0, "prefactor in a method with another limiting hop or lowest form, from r²SCAN's vibrations of those, with thermal expansion, as used, THz": {"PBEsol": 110.0, "RPBE": 110.0}, "log10 of the passages over one such saddle each way, per second, over the number of defects in the lowest form": {"100 °C": {"r²SCAN": -15.3, "PBEsol": -13.2, "RPBE": -11.4, "spread": 3.9}, "300 °C": {"r²SCAN": -5.1, "PBEsol": -3.7, "RPBE": -2.5, "spread": 2.6}, "400 °C": {"r²SCAN": -2.3, "PBEsol": -1.1, "RPBE": -0.1, "spread": 2.2}}}, "log10 of the defect's own diffusion coefficient at 300 °C, in cm²/s": {"r²SCAN": -20.4, "PBEsol": -19.1, "RPBE": -17.8}, "limiting saddle, in r²SCAN": {"moving atoms": [{"element": "Zr", "off the straight line": 0.02, "neighbours": {"Al": "1 at 2.74, 1 at 2.76, 2 at 3.16", "Zr": "1 at 2.77, 1 at 2.94, 1 at 2.98"}, "Bader charge": 0.48, "Bader volume": 21.9, "moment": 0.5}, {"element": "Zr", "off the straight line": 0.01, "neighbours": {"Al": "1 at 2.74, 1 at 2.76, 2 at 3.04", "Zr": "1 at 2.80, 1 at 2.95, 1 at 2.98"}, "Bader charge": 0.46, "Bader volume": 21.6, "moment": 0.45}], "structure": {"elements, in order": "Al79Zr109", "positions": [[2.7754, -18.8974, -10.8429], [-1.4376, -16.5303, -5.1965], [2.6042, -18.7627, -5.4523], [1.4496, -16.5323, -10.9406], [-1.3614, -16.4959, 0.0236], [2.7176, -18.8514, -0.0295], [1.3572, -16.4958, -0.0195], [-4.0925, -11.752, -10.7916], [0.0217, -14.0789, -10.9223], [-1.3483, -11.7525, -10.7775], [-4.0817, -11.7935, -5.3875], [-0.0163, -14.0888, -5.2261], [-1.3682, -11.7962, -5.3869], [-4.0842, -11.78, 0.0018], [-0.0021, -14.1369, 0.0012], [-1.3645, -11.7744, -0.0013], [1.3873, -21.253, -10.8046], [-2.7072, -9.4259, -10.7726], [-4.059, -7.0883, -10.787], [1.3502, -21.2217, -5.3852], [-2.7335, -9.4254, -5.3888], [-4.1109, -7.0429, -5.4074], [1.358, -21.2077, -0.0088], [-2.724, -9.4196, -0.0102], [-4.0853, -7.0649, -0.02], [1.3674, -11.7934, -10.7627], [5.444, -14.1436, -10.7757], [4.0798, -11.7944, -10.7618], [1.3466, -11.7515, -5.3714], [5.4429, -14.1384, -5.3883], [4.0912, -11.7497, -5.3568], [1.361, -11.7742, -0.0029], [5.4414, -14.1383, -0.0132], [4.0812, -11.7797, -0.0071], [-1.3412, -7.0765, -10.7714], [2.7309, -9.4269, -10.7613], [1.3784, -7.0671, -10.7573], [-1.3825, -7.0647, -5.3933], [2.7046, -9.4238, -5.3781], [1.3381, -7.0742, -5.3803], [-1.3631, -7.0628, -0.0094], [2.7202, -9.4195, 0.0045], [1.3588, -7.0629, 0.0024], [4.1161, -16.5054, -10.8321], [0.0268, -4.7115, -10.7644], [-1.3353, -2.3562, -10.7775], [3.9374, -16.4627, -5.4519], [-0.0299, -4.7097, -5.3876], [-1.4102, -2.3547, -5.4078], [4.0796, -16.4941, -0.0315], [-0.0022, -4.7084, -0.0038], [-1.3629, -2.3531, -0.0137], [4.1066, -7.0466, -10.7459], [0.0029, -23.5798, -10.7694], [-1.3521, -21.2251, -10.7679], [4.0562, -7.0865, -5.3657], [-0.005, -23.5798, -5.3823], [-1.3903, -21.2528, -5.3466], [4.0813, -7.0652, 0.013], [-0.0016, -23.5664, -0.0027], [-1.3615, -21.2078, 0.0027], [1.4057, -2.3557, -10.7456], [-2.626, -18.7817, -10.7169], [-3.9635, -16.4711, -10.7168], [1.3337, -2.3557, -5.3752], [-2.776, -18.8945, -5.3126], [-4.1124, -16.504, -5.3247], [1.3588, -2.3533, 0.0051], [-2.7216, -18.8518, 0.0256], [-4.0835, -16.4943, 0.027], [6.8038, -11.7891, -10.772], [-5.4462, -14.1375, -10.7644], [-6.8063, -11.7853, -10.7644], [6.8049, -11.7844, -5.3875], [-5.4454, -14.1438, -5.376], [-6.8053, -11.7887, -5.3786], [6.8021, -11.7824, -0.0046], [-5.4446, -14.1385, 0.0068], [-6.8049, -11.7826, -0.0011], [0.1241, -19.0062, -9.3715], [-0.1277, -19.0137, -6.7801], [0.9681, -16.2916, -6.5321], [2.852, -17.3908, -8.247], [-0.0448, -18.8699, -4.0015], [-0.0076, -18.8496, -1.4075], [-0.0141, -15.7089, -2.682], [2.6982, -17.2752, -2.7311], [0.003, -18.8514, -14.74], [0.0366, -18.8639, -12.146], [0.008, -15.712, -13.4486], [2.7499, -17.2922, -13.5146], [-2.824, -13.9759, -9.359], [-2.6862, -14.2016, -6.7636], [-2.703, -11.0193, -8.0711], [0.002, -12.6978, -8.0707], [-2.7625, -14.125, -3.95], [-2.728, -14.1373, -1.3758], [-2.7322, -10.9894, -2.6891], [-0.0103, -12.5526, -2.6681], [-2.7153, -14.1384, -14.7242], [-2.7102, -14.112, -12.1308], [-2.7156, -10.9908, -13.4671], [0.0082, -12.5496, -13.4816], [-5.4342, -9.4335, -9.3692], [-5.443, -9.4366, -6.7897], [2.7235, -20.4572, -8.1018], [-2.7155, -7.8716, -8.0823], [-5.4497, -9.4207, -3.9904], [-5.4477, -9.4218, -1.41], [2.6976, -20.4065, -2.7153], [-2.7403, -7.8431, -2.7059], [-5.442, -9.4253, -14.7553], [-5.4389, -9.4351, -12.1761], [2.7344, -20.4343, -13.4865], [-2.7098, -7.8552, -13.4722], [2.6827, -14.2017, -9.3816], [2.8253, -13.9691, -6.7877], [2.7016, -11.0182, -8.0783], [5.4382, -12.5756, -8.085], [2.7118, -14.1021, -4.0134], [2.7115, -14.1373, -1.4233], [2.7131, -10.9892, -2.6827], [5.435, -12.5685, -2.6953], [2.7264, -14.1358, -14.7726], [2.7618, -14.1257, -12.1989], [2.7291, -10.9906, -13.4618], [5.4463, -12.5701, -13.465], [0.0102, -9.4418, -9.3597], [-0.0133, -9.44, -6.7896], [-0.0014, -6.2867, -8.0758], [2.7135, -7.8703, -8.0688], [-0.0177, -9.4166, -3.9813], [-0.0054, -9.4154, -1.4034], [-0.0194, -6.277, -2.6969], [2.7061, -7.8539, -2.6797], [0.0015, -9.4161, -14.748], [0.0147, -9.4183, -12.1693], [0.0146, -6.2785, -13.4562], [2.7358, -7.8448, -13.4465], [-2.6953, -4.7238, -9.3912], [-2.742, -4.709, -6.8103], [5.4416, -15.7018, -8.102], [0.0, -3.1408, -8.0759], [-2.7687, -4.6937, -4.0114], [-2.7385, -4.7025, -1.4287], [5.4102, -15.7073, -2.7159], [-0.0268, -3.1381, -2.6982], [-2.7142, -4.7122, -14.77], [-2.6866, -4.7247, -12.1938], [5.46, -15.7115, -13.4806], [0.0227, -3.1388, -13.4557], [5.4418, -9.4377, -9.3619], [5.4327, -9.4328, -6.7817], [-2.7245, -20.4533, -8.0508], [-0.0013, -22.012, -8.0759], [5.4364, -9.4341, -3.975], [5.439, -9.4247, -1.3956], [-2.7373, -20.4336, -2.6657], [-0.0074, -21.9949, -2.6889], [5.4442, -9.422, -14.7415], [5.4474, -9.424, -12.1615], [-2.7057, -20.4129, -13.439], [0.0043, -21.9963, -13.4627], [2.7368, -4.7125, -9.3392], [2.6955, -4.7215, -6.7628], [-5.4369, -15.7023, -8.0502], [-2.8269, -17.3812, -7.9052], [2.6855, -4.7223, -3.9596], [2.7101, -4.7121, -1.3834], [-5.463, -15.7109, -2.6724], [-2.7484, -17.2907, -2.6351], [2.7327, -4.7041, -14.726], [2.7546, -4.7017, -12.145], [-5.4203, -15.7089, -13.4386], [-2.6982, -17.2738, -13.4112], [-0.0019, -0.004, -9.3654], [0.0003, -0.0037, -6.7859], [-0.0004, -25.1467, -8.0756], [-5.4391, -12.5762, -8.0655], [-0.0165, -0.0028, -3.9853], [-0.0073, 0.0015, -1.4052], [-0.0038, -25.1406, -2.6898], [-5.4491, -12.5692, -2.6863], [0.0044, 0.0013, -14.7474], [0.0126, -0.0025, -12.1669], [0.0017, -25.1414, -13.462], [-5.4379, -12.5698, -13.4557], [-1.0623, -16.3403, -9.8138]]}}}, "along c": {"the hops in one period of r²SCAN's route, each in some orientation and sense": [8, 7, 7, 8, 1], "limiting hop": {"r²SCAN": 8, "PBEsol": 8, "RPBE": 8}, "migration barrier, eV": {"r²SCAN": 5.99, "PBEsol": 5.74, "RPBE": 5.45, "spread": "0.54 eV, or 9% of their mean size"}, "activation energy, with its formation, eV": {"r²SCAN": 8.77, "PBEsol": 8.29, "RPBE": 8.01, "spread": "0.76 eV, or 9% of their mean size"}, "r²SCAN migration volume": 22.2, "rates": {"r²SCAN unstable mode, i THz": 2.0, "r²SCAN Vineyard prefactor from form 1, in the fixed cell, THz": 50.0, "prefactor with thermal expansion, as used, THz": 4900.0, "log10 of the passages over one such saddle each way, per second, over the number of defects in the lowest form": {"100 °C": {"r²SCAN": -65.2, "PBEsol": -61.8, "RPBE": -58.0, "spread": 7.2}, "300 °C": {"r²SCAN": -37.0, "PBEsol": -34.8, "RPBE": -32.3, "spread": 4.7}, "400 °C": {"r²SCAN": -29.2, "PBEsol": -27.3, "RPBE": -25.1, "spread": 4.1}}}, "log10 of the defect's own diffusion coefficient at 300 °C, in cm²/s": {"r²SCAN": -51.8, "PBEsol": -49.6, "RPBE": -47.1}, "limiting saddle, in r²SCAN": {"moving atoms": [{"element": "Al", "off the straight line": 1.31, "neighbours": {"Zr": "1 at 2.43, 1 at 2.53, 1 at 2.64, 1 at 2.66, 1 at 2.68, 1 at 2.89"}}], "structure": {"elements, in order": "Al79Zr109", "positions": [[2.5921, -18.8191, -10.7232], [-1.2235, -16.4716, -5.4428], [2.6902, -18.8321, -5.3647], [0.2531, -17.1422, -8.3809], [-1.3621, -16.4958, -0.0247], [2.7241, -18.8559, 0.0068], [1.3661, -16.4948, -0.0172], [-4.0766, -11.7755, -10.7749], [-0.0015, -13.9486, -10.7626], [-1.3663, -11.7003, -10.8008], [-4.0813, -11.7633, -5.3636], [0.0464, -14.0712, -5.1572], [-1.3548, -11.7525, -5.3379], [-4.0813, -11.7798, -0.0015], [0.0053, -14.1198, -0.0242], [-1.3607, -11.7644, -0.0016], [1.4024, -21.3489, -10.8271], [-2.7263, -9.3915, -10.7788], [-4.0894, -7.0546, -10.766], [1.3871, -21.2773, -5.3435], [-2.7175, -9.4041, -5.3626], [-4.0807, -7.0519, -5.369], [1.3648, -21.2247, -0.0051], [-2.7205, -9.4134, -0.0017], [-4.0812, -7.0658, 0.0007], [1.3632, -11.7109, -10.797], [5.4308, -14.1596, -10.7583], [4.0675, -11.8061, -10.763], [1.368, -11.7281, -5.3418], [5.4664, -14.1416, -5.3733], [4.0925, -11.77, -5.37], [1.3683, -11.7677, 0.0019], [5.4431, -14.1465, 0.008], [4.0857, -11.7851, 0.0022], [-1.3657, -7.0451, -10.7707], [2.7246, -9.4097, -10.7791], [1.3675, -7.0488, -10.7722], [-1.3582, -7.0486, -5.374], [2.7244, -9.4047, -5.3667], [1.37, -7.048, -5.3769], [-1.3594, -7.0538, 0.0019], [2.7259, -9.4187, -0.0016], [1.3648, -7.056, 0.0], [4.02, -16.5006, -10.7586], [0.0042, -4.6981, -10.7653], [-1.378, -2.3614, -10.757], [4.046, -16.4778, -5.3517], [0.0109, -4.6981, -5.3799], [-1.368, -2.3562, -5.3803], [4.0785, -16.497, 0.0148], [0.0032, -4.7039, 0.0031], [-1.3616, -2.3573, 0.0094], [4.0822, -7.0722, -10.7782], [0.0019, -23.6476, -10.7791], [-1.4199, -21.3735, -10.8573], [4.0813, -7.0702, -5.3725], [0.0084, -23.6094, -5.3574], [-1.3796, -21.2836, -5.3423], [4.0845, -7.07, -0.0075], [0.0024, -23.5873, -0.0064], [-1.3601, -21.2269, -0.0099], [1.4054, -2.3632, -10.7641], [-2.6424, -18.8621, -10.7681], [-3.9143, -16.5004, -10.7656], [1.3827, -2.3564, -5.3903], [-2.7063, -18.8536, -5.3985], [-4.0218, -16.4901, -5.4051], [1.3678, -2.3573, 0.0018], [-2.7222, -18.8589, -0.0124], [-4.0777, -16.4985, -0.0107], [6.7993, -11.824, -10.7698], [-5.41, -14.1602, -10.7709], [-6.7941, -11.8175, -10.7716], [6.8134, -11.8004, -5.3726], [-5.4383, -14.1437, -5.3764], [-6.7963, -11.7967, -5.375], [6.805, -11.7971, 0.0026], [-5.4401, -14.1445, -0.0017], [-6.7998, -11.7954, 0.0003], [-0.0698, -19.4247, -9.4135], [-0.0254, -19.1133, -6.6541], [-0.1076, -14.7919, -7.8749], [2.8841, -17.303, -8.0141], [-0.0218, -18.9147, -3.9507], [0.0071, -18.8663, -1.4056], [-0.0114, -15.707, -2.6531], [2.7439, -17.2929, -2.6704], [-0.0024, -18.8669, -14.8025], [-0.0041, -19.0689, -12.246], [-0.0093, -15.6255, -13.5858], [2.6723, -17.2951, -13.4488], [-2.7311, -14.0732, -9.3824], [-2.8079, -14.0748, -6.7537], [-2.748, -10.9375, -8.0698], [-0.0014, -12.2645, -8.0714], [-2.7117, -14.1302, -3.9714], [-2.7116, -14.1369, -1.3999], [-2.7213, -10.9818, -2.6787], [0.0085, -12.543, -2.6585], [-2.7248, -14.1278, -14.7571], [-2.6834, -14.1358, -12.1715], [-2.719, -10.9769, -13.4673], [-0.0033, -12.5258, -13.477], [-5.4262, -9.4593, -9.36], [-5.4274, -9.4435, -6.7797], [2.7185, -20.4484, -8.0523], [-2.7154, -7.8393, -8.0695], [-5.4358, -9.436, -3.9718], [-5.4392, -9.4307, -1.3978], [2.7293, -20.4207, -2.6823], [-2.7158, -7.8415, -2.6828], [-5.4401, -9.4341, -14.7486], [-5.4318, -9.4617, -12.1743], [2.7129, -20.4278, -13.462], [-2.7192, -7.8438, -13.462], [2.6904, -14.149, -9.3599], [2.7782, -14.0702, -6.7551], [2.7493, -10.9671, -8.0691], [5.428, -12.5802, -8.0697], [2.7669, -14.0857, -3.9637], [2.7308, -14.1329, -1.3963], [2.7291, -10.9891, -2.6805], [5.4435, -12.5769, -2.6858], [2.7179, -14.136, -14.7301], [2.6833, -14.1509, -12.1401], [2.7189, -10.9947, -13.462], [5.4298, -12.592, -13.4499], [0.002, -9.3714, -9.372], [0.0016, -9.3857, -6.7631], [0.0097, -6.2659, -8.0748], [2.7322, -7.8405, -8.0747], [0.002, -9.3917, -3.9597], [0.0041, -9.4056, -1.3963], [0.0047, -6.2688, -2.6894], [2.7257, -7.8394, -2.6862], [0.0004, -9.4076, -14.7564], [-0.0021, -9.3792, -12.1872], [0.0012, -6.2686, -13.4539], [2.7225, -7.8508, -13.4651], [-2.7459, -4.7072, -9.3635], [-2.7151, -4.7074, -6.778], [5.4286, -15.7084, -8.0657], [0.0274, -3.1393, -8.0768], [-2.7253, -4.7011, -3.9768], [-2.7277, -4.7024, -1.3975], [5.4374, -15.7149, -2.6868], [0.0118, -3.1369, -2.6898], [-2.7316, -4.7059, -14.7307], [-2.7587, -4.7, -12.1537], [5.4168, -15.7213, -13.4372], [0.0065, -3.1393, -13.4483], [5.4241, -9.478, -9.3646], [5.4365, -9.4538, -6.7797], [-2.7283, -20.48, -8.0579], [0.0099, -22.0937, -8.0415], [5.4472, -9.4372, -3.9723], [5.4473, -9.4319, -1.4003], [-2.7159, -20.4262, -2.6903], [0.006, -22.0171, -2.6817], [5.442, -9.4397, -14.7545], [5.4263, -9.4812, -12.1786], [-2.7278, -20.4522, -13.4887], [0.0019, -22.0469, -13.4821], [2.7553, -4.703, -9.3693], [2.7479, -4.7022, -6.7959], [-5.4025, -15.7122, -8.0867], [-2.6145, -17.2771, -8.0803], [2.7439, -4.6993, -3.992], [2.7268, -4.7072, -1.4083], [-5.4282, -15.7139, -2.6953], [-2.6919, -17.2778, -2.7065], [2.7346, -4.7089, -14.741], [2.7488, -4.7073, -12.1616], [-5.4235, -15.7182, -13.4544], [-2.6886, -17.2783, -13.4772], [0.0131, -0.018, -9.3652], [0.0137, -0.0081, -6.782], [0.0016, -25.1765, -8.0721], [-5.4256, -12.5728, -8.0769], [0.0196, -0.0093, -3.9792], [0.0052, -0.0063, -1.3998], [0.0065, -25.1563, -2.6806], [-5.4312, -12.5747, -2.688], [0.0028, -0.0103, -14.7407], [0.0118, -0.0233, -12.162], [0.0017, -25.1772, -13.4642], [-5.4284, -12.5841, -13.4566], [-0.5976, -16.6051, -10.8616]]}}}}, "in a cell of 112 sites, which isn't used": {"effective formation energy, eV": {"r²SCAN": 2.79, "PBEsol": 2.57, "RPBE": 2.57}, "migration barrier, eV": {"in the basal plane": {"r²SCAN": 2.13, "PBEsol": 1.95, "RPBE": 1.82}, "along c": {"r²SCAN": 6.02, "PBEsol": 5.73, "RPBE": 5.6}}}, "for reference, copper's vacancy, calculated alike": {"migration barrier, eV": {"r²SCAN": 0.81, "PBEsol": 0.82, "RPBE": 0.69}, "activation energy, with its formation, eV": {"r²SCAN": 1.96, "PBEsol": 2.07, "RPBE": 1.68}}, "doubts": ["Some of these results are doubtful; see the notes after them."], "notes_on_the_results": {"doubts": ["The potential's search left paths untried or unsettled that might be lower along c.", "The search found other magnetic states, lower by up to 0.12 eV in r²SCAN. Their energies are used, but their structures weren't relaxed again. r²SCAN tends to overstate metals' magnetism."]}, "run_times": ["r²SCAN relaxation of the crystal, and its stresses in each functional, in our DFT code (7 atoms): 95 s on 16 vCPUs (AMD EPYC).", "r²SCAN relaxation in our DFT code, 7 runs (112 to 188 atoms): 14 to 206 s each on 16 vCPUs (AMD EPYC, Intel Xeon).", "r²SCAN single point, with a search for lower electronic states, in our DFT code, 12 runs (112 to 188 atoms): 435 to 3,241 s each on 16 vCPUs (AMD EPYC, AMD EPYC 9R45, Intel Xeon, Intel Xeon 6975P-C).", "PBEsol single point, with a search for lower electronic states, in our DFT code, 17 runs (112 to 188 atoms): 233 to 1,763 s each on 16 vCPUs (AMD EPYC, AMD EPYC 9755, AMD EPYC 9R45, Intel Xeon, Intel Xeon 6975P-C, Intel Xeon Platinum 8488C).", "RPBE single point, with a search for lower electronic states, in our DFT code, 17 runs (112 to 188 atoms): 286 to 2,566 s each on 16 vCPUs (AMD EPYC, AMD EPYC 9755, AMD EPYC 9R45, Intel Xeon, Intel Xeon 6975P-C).", "r²SCAN vibrations in our DFT code, 8 runs (111 to 189 atoms): 16 to 1,554 s each on one H200.", "search for forms and paths on a learned potential, 2 runs (111 to 188 atoms): 3,676 to 8,866 s each on 16 vCPUs (AMD EPYC).", "r²SCAN single points on proposed structures in our DFT code, 4 runs (111 atoms): 13 to 19 s each on one H200.", "r²SCAN relaxation in our DFT code, 7 runs (111 to 189 atoms): 8 to 12 s each on one H200.", "r²SCAN climbing-image elastic band in our DFT code, 7 runs (111 atoms): 29 to 72 s each on one H200.", "r²SCAN single point, with a search for lower electronic states, in our DFT code, 13 runs (111 to 189 atoms): 22 to 45 s each on one H200.", "PBEsol single point, with a search for lower electronic states, in our DFT code, 13 runs (111 to 189 atoms): 14 to 33 s each on one H200.", "RPBE single point, with a search for lower electronic states, in our DFT code, 13 runs (111 to 189 atoms): 14 to 34 s each on one H200.", "r²SCAN single points on proposed structures in our DFT code, 4 runs (188 atoms): 848 to 2,478 s each on 16 vCPUs (Intel Xeon).", "r²SCAN climbing-image elastic band in our DFT code, 7 runs (188 atoms): 1,210 to 2,246 s each on 16 vCPUs (Intel Xeon 6975P-C, Intel Xeon Platinum 8375C, Intel Xeon Platinum 8488C).", "r²SCAN relaxation in our DFT code (188 atoms): 13 s on one H100.", "r²SCAN climbing-image elastic band in our DFT code, 2 runs (188 atoms): 27 to 42 s each on one H100.", "r²SCAN single point, with a search for lower electronic states, in our DFT code, in which at least one calculation stopped for want of memory, 5 runs (188 atoms): 1,230 to 5,515 s each on 16 vCPUs (AMD EPYC 9R45, Intel Xeon 6975P-C, Intel Xeon Platinum 8375C, Intel Xeon Platinum 8488C).", "r²SCAN single point, with a search for lower electronic states, in our DFT code, 5 runs (188 atoms): 191 to 319 s each on one H100.", "r²SCAN vibrations, for some of the atoms, in our DFT code, 10 runs (188 atoms): 181 to 261 s each on one H100.", "r²SCAN vibrations, for some of the atoms, in our DFT code, 27 runs (188 atoms): 4,857 to 27,851 s each on 16 vCPUs (AMD EPYC, AMD EPYC 9755, AMD EPYC 9R45, Intel Xeon, Intel Xeon 6975P-C, Intel Xeon Platinum 8259CL, Intel Xeon Platinum 8488C).", "search for forms and paths on a learned potential (188 atoms): 5,132 s on 32 vCPUs (Intel Xeon)."]}